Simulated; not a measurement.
{"formula": "Ra2LuReO6", "space_group": "Fm-3m", "property": "Bader charges", "method": {"name": "r²SCAN, with Bader's analysis of the density", "program": "our DFT code", "known_error": "In our tests on over 100 crystals, our DFT code's and VASP's mean charges of an element differed by 0.01 e in the median, and by about 0.3 e at most, in perchlorates, where our DFT code's match a calculation with all the electrons."}, "notes": ["A Bader charge is not an oxidation state: in a salt it's usually smaller, and in an alloy it also counts how the atoms share the space.", "Our own script averages the atoms' charges, and gives any maximum of the density on a bond between two like atoms of a non-metal or metalloid to those atoms.", "Electrons between the atoms, as in an electride, count as an atom's unless the density has a maximum there.", "The values leave out spin–orbit coupling.", "The remaining notes are on the crystal's structure and ground state.", "Nearly all the compounds of Ra from which the hull is built are copies of like elements' compounds, so a missing competing phase is likelier than usual.", "Without a U, r²SCAN can turn an insulating oxide or halide with moments into a metal.", "The magnetic orders were compared without spin–orbit coupling, which is strong on Re, and can change which is lowest.", "r²SCAN can give a metal moments that are too large, or that the real one lacks, and can choose the wrong order."], "caution": "The crystal's structure or ground state is in some doubt; see the notes after the results.", "values": {"mean_charges_e": {"Ra": 1.61, "Lu": 2.16, "Re": 2.53, "O": -1.32}, "mean_basin_volumes_Å3": {"Ra": 24.4, "Lu": 11.5, "Re": 10.2, "O": 12.9}}, "structure": {"cell": {"a": 8.401}, "sites": [["Ra", "8c", 0.25, 0.25, 0.25], ["Lu", "4a", 0, 0, 0], ["Re", "4b", 0.5, 0.5, 0.5], ["O", "24e", 0.2639, 0, 0]], "relaxed_in": "r²SCAN", "starting_structure": "a guess, made by putting other elements into another crystal's structure, with its cell estimated from like compounds, by learned potentials and a fit to DFT's volumes"}, "ground_state": {"method": "r²SCAN", "program": "our DFT code", "energy_above_hull_meV_per_atom": 0, "magnetic_order": "antiferromagnetic", "kind_of_order_is_decided_in_this_method": false}, "notes_on_the_results": {"notes": ["The remaining notes are on the crystal's structure and ground state.", "The magnetic order is undecided, since the lowest states are too close to rank with confidence.", "The Re ions lie on a symmetry axis and, by a rough count from the net moment, may have their d level partly filled. Uniform strains that split it led to no clearly lower state, but no run started from a Jahn–Teller distortion that alternates from ion to ion. So r²SCAN could have missed a gap that needs such a distortion, or an order of the orbitals or charges.", "In its magnetic order, a distortion strains the crystal by up to 0.8% and shifts atoms by up to 0.02 Å, which is averaged out in the structure that is given.", "Spin–orbit coupling takes the ground state's density of states at the Fermi level from 0.43 to 0.34 per eV per atom."]}, "run_times": {"this_property": ["Our DFT code, r²SCAN single point with Bader charges (20 atoms, 294 k-points, spin-polarised): 88 s on 16 vCPUs (Intel Xeon)."]}}